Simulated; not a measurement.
{"subject": "Segregation of Y to the Σ5 (001) twist boundary of Cu (fcc)", "series": ["Guests at the Σ5 (001) twist boundary of Cu (fcc), in which the guest changes", "Y at the grain boundaries of Cu (fcc), in which the boundary changes", "Y at the Σ5 (001) twist boundary of fcc metals, in which the host changes"], "method": "Plane-wave PAW r²SCAN, at a cutoff of 450 eV, with no spin–orbit coupling, zero-point energy or entropy. The periodic cell has 150 sites and one guest for every 0.64 nm² of the boundary, 8.0 Å from its images. Its size is fixed, and its second boundary, whose atoms are held, is 14.6 Å away. The learned potential PET-MAD proposed forms at the boundary from 35 starts. r²SCAN relaxed 8 of those forms, mostly the likeliest to be lowest. The perfect crystal, in a cell of 108 sites, was searched likewise. The starts had the guest both on sites and in holes, and an atom that it replaces goes to the perfect crystal. The boundary has more symmetry than the whole cell, so some of the forms that were relaxed may be near copies. Only the lowest of any that match is listed. A guest beside a vacancy wasn't tried, and a large one may lie lower there. Relaxations ran to 0.015 eV/Å, looser than the program's default, on 6 k-points with a Gaussian smearing of 0.25 eV. Each energy is a single point on 33 k-points, at a smearing of 0.15 eV, with a search for lower electronic states, extrapolated to no smearing. In those the program solves a few k-points and interpolates to the rest, which isn't its default, and the search's trials take a coarser mesh. The other cells' meshes are about as dense. The other methods are such single points on r²SCAN's lowest structures, scaled to their own volume of Cu: PBEsol (360 eV, lengths × 0.9964) and RPBE (360 eV, lengths × 1.0269). Neighbours are an element's atoms up to 1.25 times as far as its nearest. A segregation energy is a form's energy less that of the guest's lowest form in the perfect crystal, so a negative one means that the boundary binds it. Whether the guest would dissolve or precipitate isn't tested.", "known_errors": "In our tests on 14 cases in metals, twice the area moved the lowest segregation energy by 0.04 eV on average (6% of the mean size, and at most 0.20 eV), and the change in the work of separation by 0.05 eV on average (5% of the mean size, and at most 0.39 eV). Harder searches on other potentials found a form over 0.05 eV lower, in the bulk or at the boundary, in none of 40 random cases, and on the faces in 1 of 40.", "lab_check": "This sort missed its lab check, of segregation energies in metals. Differences between guests' enthalpies in one metal were off by 0.43 eV, or 139% of their measured size. The median of three of our higher-energy boundaries stood for a polycrystal. Ours is the lowest site's energy at 0 K, while a measurement is made hot, and averages over many sites.", "clean_boundary": {"method": "r²SCAN", "crystal": "fcc", "sigma": 5, "disorientation_deg": 36.87, "energy_J_m2": 0.824, "excess_volume_A": 0.3, "work_of_separation_J_m2": 2.66, "roomiest_hole_radius_A": 1.87, "roomiest_hole_radius_in_the_bulk_A": 1.79, "repeat_in_coincidence_cells": 1, "found_by": "A search of 11,328 trials on interatomic potentials, ranked by the learned PET-MAD, varied the grains' slide, the boundary's number of atoms and its repeat, at the crystal's composition. r²SCAN relaxed the lowest candidates, and this is the lowest of those that ended soundly, or the simplest that ties with it. Another form lies within 3% of its energy."}, "in_the_perfect_crystal": [{"form": "in place of Cu", "r²SCAN": {"site_without_the_guest": {"neighbours": "12 Cu at a mean 2.53 Å", "Voronoi_volume_A3": 11.4}, "guest_to_neighbours_A": {"Cu": [2.68, 2.68, 2.68, 2.68, 2.68, 2.68, 2.68, 2.68, 2.68, 2.68, 2.68, 2.68]}, "guest_Voronoi_volume_A3": 13.6, "largest_move_of_the_host_A": 0.15, "guest_Bader_charge_e": 1.51}}], "at_the_boundary": [{"form": "in place of Cu, 0.9 Å from the plane (the roomiest site)", "r²SCAN": {"site_without_the_guest": {"neighbours": "12 Cu at a mean 2.61 Å", "Voronoi_volume_A3": 13.0}, "guest_to_neighbours_A": {"Cu": [2.75, 2.76, 2.76, 2.77, 2.79, 2.79, 2.79, 2.79, 2.84, 2.84, 2.84, 2.84, 3.37, 3.37, 3.37, 3.38]}, "guest_Voronoi_volume_A3": 15.6, "largest_move_of_the_host_A": 0.26, "guest_Bader_charge_e": 1.63, "segregation_energy_eV": -1.32}}, {"form": "in place of Cu, 2.8 Å from the plane", "r²SCAN": {"site_without_the_guest": {"neighbours": "12 Cu at a mean 2.53 Å", "Voronoi_volume_A3": 11.5}, "guest_off_that_site_A": 0.57, "guest_to_neighbours_A": {"Cu": [2.65, 2.69, 2.73, 2.75, 2.81, 2.82, 2.94, 2.96, 2.96, 2.97, 3.02, 3.02, 3.09]}, "guest_Voronoi_volume_A3": 16.3, "largest_move_of_the_host_A": 1.27, "guest_Bader_charge_e": 1.67, "segregation_energy_eV": -1.31}}, {"form": "in place of Cu, 2.9 Å from the plane (the tightest site)", "r²SCAN": {"site_without_the_guest": {"neighbours": "12 Cu at a mean 2.52 Å", "Voronoi_volume_A3": 11.3}, "guest_to_neighbours_A": {"Cu": [2.75, 2.76, 2.76, 2.76, 2.77, 2.77, 2.78, 2.78, 2.82, 2.82, 2.82, 2.83, 3.38, 3.39, 3.39, 3.39]}, "guest_Voronoi_volume_A3": 15.4, "largest_move_of_the_host_A": 1.21, "guest_Bader_charge_e": 1.62, "segregation_energy_eV": -1.27}}], "lowest_form": {"segregation_energy_eV": {"r²SCAN": -1.32, "PBEsol": -1.3, "RPBE": -1.14}, "agreement": "The methods agree on the sign. In r²SCAN, PBEsol and RPBE the boundary binds the guest. They span 0.18 eV, or 14% of the largest."}, "cohesion": {"method": "The cell is parted at the weakest cut that was found for the clean boundary (others may be as weak) by 13 Å of vacuum, with a dipole correction, and relaxed. The change in the work of separation is the guest's energy on the faces less that in its lowest form at the boundary (Rice and Wang's measure), so a positive one strengthens it and a negative one embrittles it. This is ideal brittle parting, with no plasticity, and it matters only as far as the guest gathers there. r²SCAN relaxed 1 of the potential's forms on the faces.", "lab_check": "This sort passed its lab check, of the sign of a guest's effect on cohesion in metals. Most of those measurements are loose, and the size of the change is unchecked.", "with_the_guest_in_its_lowest_form_on_or_just_under_either_face": {"form": "in place of Cu, 0.7 Å beyond the outermost plane of a face", "r²SCAN": {"site_without_the_guest": {"neighbours": "8 Cu at a mean 2.51 Å"}, "guest_off_that_site_A": 0.71, "guest_to_neighbours_A": {"Cu": [2.83, 2.83, 2.83, 2.83, 2.95, 2.95, 2.95, 2.95, 3.52, 3.53, 3.53, 3.53]}, "largest_move_of_the_host_A": 0.25, "guest_Bader_charge_e": 1.68, "change_in_work_function_eV": -0.81, "segregation_energy_eV": -2.07}, "change_in_work_of_separation_eV_per_guest": {"r²SCAN": -0.75, "PBEsol": -0.69, "RPBE": -0.31}, "at_this_coverage": {"r²SCAN": {"J_m2": -0.19, "percent_of_the_clean_work": -7.1}}, "agreement": "The methods agree on the sign. In r²SCAN, PBEsol and RPBE it lowers the work of separation of the boundary. They span 0.44 eV, or 59% of the largest."}, "with_the_guest_left_where_that_cut_finds_it": "the same form"}, "structure": {"about": "The lowest form at the boundary, relaxed in r²SCAN, in Å, from the guest outwards. The boundary is normal to z.", "cell": [[5.654, 5.654, 0.0], [-5.654, 5.654, 0.0], [-2.822, -0.526, 27.417]], "atoms": "Y 0.00 0.00 0.00; Cu 0.55 -1.77 2.04; Cu -1.79 -0.53 2.03; Cu 1.78 0.57 2.04; Cu -0.54 1.80 2.03; Cu 1.74 -0.56 -2.11; Cu 0.56 1.74 -2.10; Cu -0.56 -1.74 -2.11; Cu -1.74 0.56 -2.11; Cu 2.51 1.31 -0.18; Cu -1.32 2.51 -0.19; Cu 1.31 -2.52 -0.17; Cu -2.52 -1.31 -0.18; Cu 0.99 3.21 -0.20; Cu 3.21 -1.00 -0.21; Cu -1.00 -3.21 -0.22; Cu -3.22 1.00 -0.22; Cu 0.00 0.02 3.70; Cu 0.00 0.00 -3.82; Cu -2.83 -2.81 1.80; Cu -2.82 2.85 1.80; Cu -0.54 -3.98 1.96; Cu 4.00 -0.52 1.96; Cu -4.01 0.56 1.97; Cu 2.82 -2.83 -2.08; Cu 2.82 2.83 -2.08; Cu 4.00 0.59 -1.99; Cu -1.16 -2.26 3.73; Cu 0.59 -4.00 -2.00; Cu 0.54 4.03 1.97; Cu -0.59 4.01 -2.00; Cu 2.28 -1.14 3.73; Cu -4.01 -0.59 -2.00; Cu -2.28 1.18 3.72; Cu 1.16 2.30 3.73; Cu 2.27 1.14 -3.84; Cu 1.14 -2.28 -3.84; Cu -1.14 2.28 -3.84; Cu -2.28 -1.14 -3.84; Cu 1.15 -3.40 3.76; Cu -3.42 -1.12 3.76; Cu 3.42 1.17 3.76; Cu -1.15 3.44 3.75; Cu 3.42 -1.12 -3.85; Cu 1.12 3.42 -3.85; Cu -1.12 -3.42 -3.85; Cu -3.43 1.12 -3.85; Cu 0.00 -5.65 -0.01; Cu 0.56 -1.68 5.50; Cu -1.70 -0.54 5.50; Cu 1.70 0.58 5.50; Cu -0.56 1.71 5.50; Cu 0.56 1.70 -5.61; Cu -0.57 -1.70 -5.61; Cu 1.70 -0.56 -5.61; Cu -1.70 0.56 -5.61; Cu -5.66 0.02 3.78; Cu -0.56 -3.93 5.53; Cu -2.83 -2.81 5.53; Cu 3.95 -0.54 5.53; Cu -3.95 0.58 5.53; Cu 5.65 0.00 -3.83; Cu -2.83 2.85 5.53; Cu 0.56 3.97 5.53; Cu 2.82 -2.83 -5.61; Cu 2.82 2.83 -5.61; Cu 3.96 0.56 -5.63; Cu 0.56 -3.96 -5.63; Cu -0.56 3.96 -5.63; Cu -3.96 -0.56 -5.63; Cu 0.00 0.02 7.28; Cu 0.00 0.00 -7.38; Cu -1.13 -2.24 7.29; Cu 2.25 -1.11 7.29; Cu 1.13 2.27 7.29; Cu -2.25 1.15 7.30; Cu 1.13 -2.26 -7.39; Cu -1.13 2.26 -7.39; Cu 2.26 1.13 -7.39; Cu -2.26 -1.13 -7.40; Cu 1.14 -3.37 7.29; Cu -3.39 -1.11 7.29; Cu -1.13 3.41 7.29; Cu 3.39 1.15 7.30; Cu -1.14 -3.39 -7.40; Cu 1.13 3.39 -7.40; Cu -3.39 1.13 -7.40; Cu 3.39 -1.14 -7.41; Cu -5.65 0.02 7.29; Cu 0.56 -1.67 9.05; Cu -1.69 -0.55 9.06; Cu 1.69 0.58 9.06; Cu -0.56 1.71 9.06; Cu 5.65 0.00 -7.40; Cu 0.56 1.69 -9.16; Cu 1.69 -0.57 -9.17; Cu -0.56 -1.70 -9.17; Cu -1.70 0.57 -9.17; Cu -0.56 -3.94 9.06; Cu -2.83 -2.80 9.07; Cu 0.56 3.98 9.05; Cu 3.96 -0.55 9.06; Cu -3.96 0.58 9.07; Cu -2.83 2.85 9.07; Cu 0.56 -3.96 -9.16; Cu -0.56 3.95 -9.17; Cu 3.95 0.57 -9.18; Cu 2.82 2.82 -9.18; Cu -3.97 -0.57 -9.17; Cu 2.82 -2.84 -9.18; Cu 0.01 -0.01 10.85; Cu 0.01 0.02 -10.96; Cu -2.26 1.15 10.79; Cu 2.24 -1.12 10.85; Cu -1.10 -2.23 10.85; Cu 1.12 2.31 10.85; Cu -2.26 -1.13 -10.90; Cu 2.23 1.14 -10.96; Cu -1.11 2.25 -10.97; Cu 1.12 -2.29 -10.96; Cu 1.12 -3.35 10.85; Cu -3.42 -1.12 10.85; Cu -1.10 3.42 10.85; Cu 3.39 -1.13 -10.90; Cu 1.12 3.36 -10.97; Cu -3.42 1.14 -10.96; Cu -2.26 -4.51 10.79; Cu 4.55 2.25 -10.97; Cu -5.64 -0.01 10.85; Cu 5.66 0.02 -10.96; Cu -0.58 1.65 12.57; Cu 1.72 0.65 12.57; Cu -1.77 -0.53 12.57; Cu -0.58 -1.63 -12.69; Cu 1.72 -0.63 -12.69; Cu -1.77 0.54 -12.69; Cu 0.57 -1.67 12.79; Cu 0.56 1.69 -12.91; Cu 3.89 -0.53 12.57; Cu -2.76 2.82 12.57; Cu -2.76 -2.83 12.57; Cu -3.93 0.65 12.57; Cu -0.58 -4.01 12.57; Cu 3.89 0.54 -12.69; Cu 2.89 -2.81 -12.69; Cu 2.89 2.85 -12.69; Cu 0.56 -3.96 -12.91; Cu 1.72 5.02 -12.69; Cu 5.07 -1.63 -12.69; Cu -5.09 -1.67 12.79"}, "run_times": ["relaxations with the learned potential PET-MAD, which propose the guest's sites, 3 runs (108 to 150 atoms): 83 to 270 s each on 16 vCPUs (Intel Xeon).", "r²SCAN relaxation, 4 runs (108 to 109 atoms): 94 to 143 s each on 8 vCPUs (AMD EPYC).", "r²SCAN single point, with a search for lower electronic states, in the DFT code, 4 runs (108 to 150 atoms): 354 to 1,585 s each on 16 vCPUs (AMD EPYC, Intel Xeon).", "PBEsol stresses of the perfect crystal, for its lattice, in the DFT code (1 atoms): 4 s on 16 vCPUs (AMD EPYC).", "PBEsol single point, with a search for lower electronic states, in the DFT code, 2 runs (108 atoms): 319 to 397 s each on 8 vCPUs (AMD EPYC, Intel Xeon).", "RPBE stresses of the perfect crystal, for its lattice, in the DFT code (1 atoms): 5 s on 16 vCPUs (AMD EPYC).", "RPBE single point, with a search for lower electronic states, in the DFT code, 2 runs (108 atoms): 466 to 495 s each on 8 vCPUs (AMD EPYC, Intel Xeon).", "r²SCAN relaxation (150 atoms): 11 s on one H200.", "r²SCAN relaxation, 14 runs (150 atoms): 122 to 694 s each on 16 vCPUs (AMD EPYC, AMD EPYC 9755, Intel Xeon, Intel Xeon 6975P-C, Intel Xeon Platinum 8488C).", "r²SCAN relaxation, 4 runs (150 atoms): 17 to 33 s each on one H100.", "r²SCAN single point, with a search for lower electronic states, in the DFT code, 7 runs (150 atoms): 55 to 75 s each on one H100.", "PBEsol single point, with a search for lower electronic states, in the DFT code, 2 runs (150 atoms): 29 to 38 s each on one H100.", "PBEsol single point, with a search for lower electronic states, in the DFT code (150 atoms): 820 s on 16 vCPUs (AMD EPYC).", "RPBE single point, with a search for lower electronic states, in the DFT code, 2 runs (150 atoms): 31 to 37 s each on one H100.", "RPBE single point, with a search for lower electronic states, in the DFT code (150 atoms): 862 s on 16 vCPUs (AMD EPYC).", "PBEsol single point, with a search for lower electronic states, in the DFT code (150 atoms): 29 s on one H200.", "RPBE single point, with a search for lower electronic states, in the DFT code (150 atoms): 31 s on one H200."]}